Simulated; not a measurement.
{"property": "nucleation of a metal on a surface: a small cluster, flat against heaped", "metal": "Mn", "atoms": 5, "substrate": "hydroxylated monoclinic HfO₂(-111), with 2.3 terminal OH and 2.3 bridging OH per nm²", "series": ["Mn clusters on hydroxylated monoclinic HfO₂(-111), with 2.3 terminal OH and 2.3 bridging OH per nm², by the number of atoms", "Clusters of 5 atoms on hydroxylated monoclinic HfO₂(-111), with 2.3 terminal OH and 2.3 bridging OH per nm², by the metal", "Clusters of 5 Mn atoms, by the substrate"], "slab": "The slab was cut from the bulk crystal, with 3 trilayers, of which the lowest is held. Water was split on it, at places that were sought with the learned potential PET-MAD and ranked in r²SCAN+rVV10. Its back has the same ending, which is held too. Its cell has 126 atoms. A terminal OH can lean over to bridge two Hf at almost no change of energy, so an adsorbate can move it. On the like face of ZrO₂ every OH is bridging.", "method": "Plane-wave PAW DFT, with a dipole correction, a 2×2 k-mesh and 0.03 eV of Gaussian smearing, from which the energies are extrapolated to none. r²SCAN+rVV10 (cutoff 570 eV) chose the structures. PBEsol (510 eV) and rev-vdW-DF2 (510 eV) relaxed those again wherever they give a value, with no wider search. All are on r²SCAN+rVV10's lattice. In the DFT code each final energy had a search for lower electronic states with collinear spins, which doesn't try every magnetic order. There is no spin–orbit, zero-point or thermal term, and no vibrations were calculated. The free atom is in each method's lowest state, which needn't be the real atom's.", "search": "The learned potentials PET-MAD-S v1.6.0 and PET-OMat-S v1.0.0 (with D3) and a third one relaxed 550 random, grown and altered starts, and any that split or came within 4.3 Å of its periodic image was dropped. r²SCAN+rVV10 at 450 eV on a 1×1 k-mesh shifted off Γ began to relax 26 of their low structures, and went on with 9, of which 5 had the full settings. A potential also chose some of the relaxations' steps, but every structure here ends on DFT's own forces (at most 0.06 eV/Å, or 0.08 in the other relaxed methods).", "definitions": "A cluster is heaped if an atom sits on top of others, or stands over 1.2 Å above one and clearly further from the slab, so an upright one counts. Any other is called flat, and can be tilted, puckered or even three-dimensional. Either may be a saddle. One under which a bond of the slab has parted counts apart, as reacted. Reactions, alloying and defects weren't searched for. But for their difference, the energies are of the lower of flat and heaped, and a positive binding is a gain.", "known_errors": "This method missed our own marks against measurements. In r²SCAN+rVV10, dimers' binding on metals had a median error of 47% (0.09 eV; always guessing the measured median gives 34%), too strong in 6 of 14, with the right sign in 10 of 11 changes over 0.1 eV. Lone atoms' binding, nearly all on metals, had a median error of 26% (0.53 eV; always guessing the measured median gives 15%), too strong in 21 of 26, with the right sign in 48 of 62 changes over 0.1 eV. Whether the flat cluster of six is the lower gave the observed wetting in 50 of 59 pairs, and wrongly said 'wets' in 9 and 'does not wet' in 0, while guessing that metals alone are wetted gets 50. No nitride, silica or passivated face was among these. A search of twice the effort from another seed, on 25 random pairs of this sort, ended over 0.1 eV lower for 8 of 129 structures and as much higher for 1 (by at most 1.2 eV, or 11% of that one's binding against free atoms). It found 6 forms that the first hadn't, and missed 3. With a denser mesh (and a metal one layer thicker) or a wider sheet, the binding per atom of 12 clusters of four against free atoms moved by at most 0.09 eV (2%). Heaped less flat moved by at most 0.11 eV (10% of its mean size), but for one case whose new search missed the lowest heap, by 2.0 eV.", "doubts": ["Some of these results are doubtful; see the notes after them."], "energies_eV": {"heaped less flat, for the whole cluster (positive if flat is lower)": {"r²SCAN+rVV10": -0.24, "rev-vdW-DF2": -1.11}, "binding per atom, against lone adatoms": {"r²SCAN+rVV10": 0.61, "rev-vdW-DF2": 0.97}, "binding of the last atom, against a lone adatom": {"r²SCAN+rVV10": 0.68}, "binding per atom, against free atoms": {"r²SCAN+rVV10": 1.97, "rev-vdW-DF2": 2.05}, "binding against two clusters, of 3 and 2 atoms": {"r²SCAN+rVV10": 0.63, "rev-vdW-DF2": 1.76}}, "agreement_on_the_sign": {"heaped less flat, for the whole cluster (positive if flat is lower)": "all 2 methods agree", "binding per atom, against lone adatoms": "all 2 methods agree"}, "changes_of_form": ["In PBEsol the heaped cluster reacted with the surface."], "reacted_over_the_lowest_intact_in_r²SCAN+rVV10_eV": -0.95, "structures_in_r²SCAN+rVV10": {"surface_cell_ang": [[11.87, 0.0], [-4.94, 11.03]], "flat": {"shape": "planar", "raised_atoms": 0, "distances_between_neighbours_ang": [2.49, 2.66, 2.74, 2.76, 2.79, 2.86, 3.03], "each_atom's_nearest_in_the_slab_ang": ["O 2.07, O 2.08", "O 2.22, H 2.38", "O 2.06, O 2.34", "O 2.10", "O 2.04"], "heights_over_the_clean_slab's_highest_atom_but_H_ang": [0.59, 1.33, 0.53, 0.83, 0.88], "largest_move_of_a_slab_atom_but_H_ang": 0.95, "bader_charge_e": 1.35, "atoms'_Hirshfeld_moments_muB": [4.3, -4.6, -4.4, -4.7, 4.5], "moment_of_the_cell_muB": -5.0, "highest_filled_and_lowest_empty_level_on_the_mesh_from_the_vacuum_eV": [-3.47, -2.95], "binding_within_the_cluster_lifted_off_and_frozen_eV": 4.49, "binding_of_that_frozen_cluster_to_the_slab_eV": 5.12, "distance_to_its_periodic_image_ang": 7.0, "atoms_from_its_middle_ang": ["Mn -1.30 -1.25 -0.24", "Mn 0.74 -0.04 0.50", "Mn 0.90 -2.96 -0.30", "Mn -1.40 1.60 0.00", "Mn 1.05 2.66 0.05"], "nearest_slab_atoms_ang": ["O 2.91 2.39 -0.75", "O 2.28 -4.44 -0.70", "O -3.23 -1.79 -0.77", "O -1.08 -1.53 -2.29", "O -1.30 2.36 -1.96", "O 1.77 -0.36 -1.45", "O 1.36 -2.89 -2.60", "H 2.35 0.38 -1.21", "H -3.90 -1.39 -0.20", "H 3.73 2.36 -0.25", "O 1.14 2.05 -2.65", "H 2.95 -4.81 -0.11", "Hf -0.70 -3.57 -2.65", "Hf -0.18 0.50 -2.43", "H -3.63 3.59 -0.69", "Hf 0.01 3.93 -2.61", "Hf -3.14 -1.06 -2.81"]}, "heaped": {"shape": "three-dimensional", "raised_atoms": 1, "distances_between_neighbours_ang": [2.46, 2.58, 2.58, 2.63, 2.74, 2.79, 2.81, 2.83], "each_atom's_nearest_in_the_slab_ang": ["O 2.10, O 2.23", "O 2.02", "O 2.12, O 2.32", "O 2.04", "O 4.27"], "heights_over_the_clean_slab's_highest_atom_but_H_ang": [0.55, 1.14, 0.51, 0.81, 2.62], "largest_move_of_a_slab_atom_but_H_ang": 2.36, "bader_charge_e": 1.05, "atoms'_Hirshfeld_moments_muB": [4.2, 4.4, -4.4, -4.4, -4.8], "moment_of_the_cell_muB": -5.0, "highest_filled_and_lowest_empty_level_on_the_mesh_from_the_vacuum_eV": [-3.58, -2.89], "binding_within_the_cluster_lifted_off_and_frozen_eV": 5.51, "binding_of_that_frozen_cluster_to_the_slab_eV": 4.34, "distance_to_its_periodic_image_ang": 8.7, "atoms_from_its_middle_ang": ["Mn -1.27 1.37 -0.58", "Mn 1.15 -1.40 0.02", "Mn 1.51 1.08 -0.62", "Mn -1.29 -1.44 -0.32", "Mn -0.10 0.38 1.50"], "nearest_slab_atoms_ang": ["O 2.71 -2.11 -1.06", "O -1.52 -1.87 -2.29", "O -1.45 3.34 -1.28", "O 1.98 2.87 -1.66", "O -0.52 1.70 -2.66", "O 1.88 0.33 -2.77", "H 3.57 -2.11 -0.64", "H -1.84 4.06 -0.77", "H 2.50 3.64 -1.28", "H 1.91 -3.88 -1.26", "H -3.66 -0.12 -1.36", "Hf -2.63 2.18 -3.03", "Hf -0.22 -0.30 -2.96", "O 0.93 -2.09 -3.04", "Hf 3.07 1.92 -3.41", "O -4.26 -0.81 -1.75"]}, "reacted": {"shape": "three-dimensional", "distances_between_neighbours_ang": [2.47, 2.48, 2.6, 2.71, 2.71, 2.72, 2.82, 2.87, 3.1], "each_atom's_nearest_in_the_slab_ang": ["H 3.43", "H 1.85, O 2.03", "O 1.87, H 1.89", "O 2.00", "O 2.21, O 2.31"], "heights_over_the_clean_slab's_highest_atom_but_H_ang": [3.01, 0.82, 1.39, 1.23, 0.49], "slab_bonds_parted": {"H–O": 1}, "largest_move_of_a_slab_atom_but_H_ang": 0.66, "bader_charge_e": 1.76, "atoms'_Hirshfeld_moments_muB": [5.2, 3.9, -4.1, -4.2, 4.5], "moment_of_the_cell_muB": 5.0, "highest_filled_and_lowest_empty_level_on_the_mesh_from_the_vacuum_eV": [-3.66, -3.16], "distance_to_its_periodic_image_ang": 8.9, "atoms_from_its_middle_ang": ["Mn 0.28 0.16 1.63", "Mn -0.95 -1.22 -0.57", "Mn -1.68 1.08 0.00", "Mn 1.49 -1.28 -0.16", "Mn 0.87 1.26 -0.90"], "nearest_slab_atoms_ang": ["H -2.61 -0.57 -0.08", "O -2.53 2.14 -1.28", "O 2.99 -1.97 -1.29", "O -1.29 -1.86 -2.47", "O -0.23 1.78 -2.74", "O 2.17 2.85 -1.96", "H 3.87 -2.01 -0.91", "O 2.08 0.32 -3.18", "H -3.59 -0.66 -1.20", "Hf 0.04 -0.27 -3.24", "H 2.10 -3.94 -1.44", "H 2.70 3.59 -1.55", "O 1.15 -2.08 -3.26", "Hf 0.55 3.73 -3.14"]}}, "lone_adatom": {"binding_against_the_free_atom_eV": {"r²SCAN+rVV10": 1.36, "PBEsol": 1.36, "rev-vdW-DF2": 1.08}, "in_r²SCAN+rVV10": {"each_atom's_nearest_in_the_slab_ang": ["O 2.11, O 2.16"], "heights_over_the_clean_slab's_highest_atom_but_H_ang": [0.55], "largest_move_of_a_slab_atom_but_H_ang": 0.13, "bader_charge_e": 0.42, "atoms'_Hirshfeld_moments_muB": [5.1], "moment_of_the_cell_muB": 5.0, "highest_filled_and_lowest_empty_level_on_the_mesh_from_the_vacuum_eV": [-4.36, -2.47]}}, "free_atom's_unpaired_electrons": {"r²SCAN+rVV10": 5.0, "PBEsol": 5.0, "rev-vdW-DF2": 5.0, "HSE06+D3(BJ)": 5.0}, "clean_slab_in_r²SCAN+rVV10": {"band_edges_from_the_vacuum_on_a_2x2_mesh_through_Gamma_eV": [-7.01, -2.15]}, "other_runs": "Those of the lone adatom, the clean slab and the other references are in this pair's record of two atoms, and each smaller cluster's in its own.", "notes_on_the_results": {"doubts": ["With 4 and 5 Mn a reacted structure lies lower in r²SCAN+rVV10, so the intact ones that the energies use are only metastable."]}, "run_times": ["relaxations with a learned potential, and not DFT, 5 runs (131 atoms): 2 to 29 s each on one shared H100.", "search for a cluster's structures on the learned potential PET-MAD-S v1.6.0 (131 atoms): 1,672 s on 8 vCPUs (AMD EPYC).", "search for a cluster's structures on the learned potential PET-OMat-S v1.0.0 (131 atoms): 1,222 s on 8 vCPUs (AMD EPYC).", "r²SCAN+rVV10 points of a first look at a cluster, in the DFT code, 13 runs (131 atoms): 19 to 25 s each on one H100.", "r²SCAN+rVV10 points of a first look at a cluster (first steps chosen on PET-MAD-S v1.6.0, corrected to them), in the DFT code, 4 runs (131 atoms): 34 to 49 s each on one H100.", "r²SCAN+rVV10 points of a first look at a cluster (first steps chosen on PET-OMat-S v1.0.0, corrected to them), in the DFT code, 9 runs (131 atoms): 28 to 41 s each on one H100.", "r²SCAN+rVV10 points that relax a cluster (first steps chosen on PET-OMat-S v1.0.0, corrected to them), in the DFT code, 6 runs (131 atoms): 46 to 97 s each on one H100.", "r²SCAN+rVV10 points that relax a cluster, in the DFT code, 3 runs (131 atoms): 32 to 54 s each on one H100.", "r²SCAN+rVV10 points that relax a cluster, with the search for lower states (first steps chosen on PET-OMat-S v1.0.0, corrected to them), in the DFT code, 3 runs (131 atoms): 92 to 136 s each on one H100.", "r²SCAN+rVV10 points that relax a cluster, with the search for lower states, in the DFT code, 2 runs (131 atoms): 96 to 157 s each on one H100.", "PBEsol points that relax a cluster, with the search for lower states, in the DFT code, 4 runs (131 atoms): 89 to 159 s each on one H100.", "rev-vdW-DF2 points that relax a cluster, with the search for lower states, in the DFT code, 2 runs (131 atoms): 62 to 143 s each on one H100.", "r²SCAN+rVV10 single points of a cluster lifted off its slab, with the search for lower states, in the DFT code, 2 runs (5 atoms): 21 to 25 s each on one H100.", "PBEsol points that relax a cluster, with the search for lower states (first steps chosen on PET-OMat-S v1.0.0, corrected to them), in the DFT code (131 atoms): 127 s on one H100.", "rev-vdW-DF2 points that relax a cluster, with the search for lower states (first steps chosen on PET-OMat-S v1.0.0, corrected to them), in the DFT code (131 atoms): 271 s on one H100."]}